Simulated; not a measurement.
{"series": "Adsorption of the compounds MCl4 on hydroxylated wurtzite ZnO(0001), with 5.6 bridging OH per nm²", "what_changes": "the central atom M", "about": "These values are gathered from the members' own records, and the series may have further members that aren't given here. A pair of members is compared in the methods that have both. The methods disagree on it if two put it in opposite orders, each by more than any stated margin, and it's otherwise too close to tell if one is within that margin. Signs are counted likewise. A percentage is null where the mean size is within the margin. Agreement between methods doesn't show that they're right.", "quantities": [{"quantity": "adsorption energy, in eV", "methods_and_checks": ["Plane-wave PAW DFT, with one adsorbate in a periodic slab's cell. A learned potential proposed the poses, r²SCAN+rVV10 relaxed the best, and the other functionals took its lowest structure, which they relaxed again on metals and left as it was elsewhere, so another form may be lower in them. Each value is for the lowest structure found in which the adsorbate stays whole, counted from the clean slab and the free adsorbate, and is negative for binding. A member that reacted in every start, or in effect in its lowest structure, is missing. Reactions weren't searched for and no barrier was calculated, so a member with no remark on a lower product may be only metastable too. Members can also differ in their cell, as each one's coverage shows, and unlike surfaces in their slab's thickness and in how fully they're ended."], "members": [{"member": "SiCl4", "note": "0.9 per nm²; Si bonded to the surface's O at 1.69 Å, hydrogen-bonded, with 3 Zn–O bonds of the slab opened; the search also met a lower product of a reaction, at -3.51 eV in r²SCAN+rVV10; its class is unchecked against measurements", "r²SCAN+rVV10": -1.85, "rev-vdW-DF2": -1.57, "RPBE-D3": -1.57, "HSE06-D3": -2.04, "ωB97M-V": -1.85}, {"member": "TiCl4", "note": "0.9 per nm²; Ti bonded to the surface's O at 1.68 Å, with 5 Zn–O and 1 O–H bonds of the slab opened; its class is unchecked against measurements", "r²SCAN+rVV10": -3.79, "rev-vdW-DF2": -3.31, "RPBE-D3": -3.45, "HSE06-D3": -4.14, "ωB97M-V": -3.88}, {"member": "ZrCl4", "note": "0.9 per nm²; Zr bonded to the surface's O at 1.83 Å, with 7 Zn–O and 1 O–H bonds of the slab opened; its class is unchecked against measurements", "r²SCAN+rVV10": -3.92, "rev-vdW-DF2": -3.45, "RPBE-D3": -3.55, "HSE06-D3": -4.25, "ωB97M-V": -3.97}, {"member": "HfCl4", "note": "0.9 per nm²; Hf bonded to the surface's O at 1.84 Å, with 7 Zn–O and 1 O–H bonds of the slab opened; its class is unchecked against measurements", "r²SCAN+rVV10": -3.83, "rev-vdW-DF2": -3.35, "RPBE-D3": -3.42, "HSE06-D3": -4.12, "ωB97M-V": -3.83}], "agreement": {"margin": 0.05, "all methods": {"on_each_member's_sign": {"agree": 4, "disagree": 0}, "on_each_pair's_order": {"agree": 5, "disagree": 0, "too_close_to_tell": 1}}, "rev-vdW-DF2 against r²SCAN+rVV10": {"on_each_member's_sign": {"agree": 4, "disagree": 0}, "on_each_pair's_order": {"agree": 5, "disagree": 0, "too_close_to_tell": 1}, "mean_difference": 0.427, "mean_absolute_difference_as_percent_of_the_mean_size": 12.8, "mean_absolute_difference_in_changes_between_members_as_percent_of_their_mean_size": 9.8}, "RPBE-D3 against r²SCAN+rVV10": {"on_each_member's_sign": {"agree": 4, "disagree": 0}, "on_each_pair's_order": {"agree": 5, "disagree": 0, "too_close_to_tell": 1}, "mean_difference": 0.35, "mean_absolute_difference_as_percent_of_the_mean_size": 10.5, "mean_absolute_difference_in_changes_between_members_as_percent_of_their_mean_size": 6.7}, "HSE06-D3 against r²SCAN+rVV10": {"on_each_member's_sign": {"agree": 4, "disagree": 0}, "on_each_pair's_order": {"agree": 5, "disagree": 0, "too_close_to_tell": 1}, "mean_difference": -0.29, "mean_absolute_difference_as_percent_of_the_mean_size": 8.7, "mean_absolute_difference_in_changes_between_members_as_percent_of_their_mean_size": 8.3}, "ωB97M-V against r²SCAN+rVV10": {"on_each_member's_sign": {"agree": 4, "disagree": 0}, "on_each_pair's_order": {"agree": 5, "disagree": 0, "too_close_to_tell": 1}, "mean_difference": -0.035, "mean_absolute_difference_as_percent_of_the_mean_size": 1.0, "mean_absolute_difference_in_changes_between_members_as_percent_of_their_mean_size": 5.1}}}]}